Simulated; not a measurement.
{"capacitor": "A film of polar (Pca2₁) Hf₀.₅Zr₀.₅O₂ (001), 8 cation planes thick, at the polar bulk's lattice, between CoAl(110) electrodes, polarised upwards, with one O vacancy in the outermost layer at the top face", "model": "It's a periodic stack at 0 K, which starts as one domain with abrupt, coherent interfaces, though the search may move their outermost anions. One slab of the electrode joins the film's top to the next image's bottom, which shorts the capacitor. The cell's area is 79.2 Å², each plane has 6 of the film's cations, and the electrodes are strained onto it. The alloy is one ordered arrangement, with the same composition in every layer, so its gap can differ from a random alloy's. Unless a change is named, the film starts stoichiometric, with each face ending in half of a plane of O, one for each outermost cation. Polarisation is counted from the cubic fluorite's, with every O kept between its two planes of cations.", "method": "Plane-wave PAW DFT in VASP 6.6.1 at 520 eV, with 2 irreducible k-points, Gaussian smearing of 0.15 eV and no spin. For each face the learned potential PET-MAD proposed structures, from a basin-hopping search of the registry and the outermost atoms' places, at one orientation of the electrode. Where it found several low ones, they were ranked by three DFT steps each, in a film of 6 cation planes whose middle was held as in the bulk. The whole stack's atoms and its third cell vector were then relaxed in r²SCAN+rVV10, with PET-MAD proposing the steps. Every other method is a single point on that structure. In that relaxed stack PET-MAD tried 18 anions to take. After three DFT steps its best starts had 0.17 eV, 0.18 eV, 1.37 eV (from the unrelaxed site) and 0.00 eV over the one that was relaxed in r²SCAN+rVV10, as a neutral cell. The defect repeats every 79 Å² (1.3×10¹⁴ cm⁻²), with its nearest image 5.2 Å away. A defect can trade electrons with the electrodes, and a charged one is then a sheet of charge, which can cost more than a dilute one would. The O goes to O₂ at 0 K, with no zero-point energy or correction of the molecule's binding. Where atoms took each other's sites, the defect is given where it ended. The emptied site is carried with the cation planes beside it. The bands' shifts are those of the electrostatic potential at the cations. A barrier is the distance from the Fermi level to the film's band edge, extrapolated to its outermost cations along the straight line of the electrostatic potential at its middle's atoms, whose slope is the field. In a polar (001) fluorite that line is fitted with a tail from each face, which falls to 31% a plane, so its field is the one that the middle would have without the faces' distortions. r²SCAN+rVV10's edges are those of a crystal that repeats the film's middle, on a Γ-centred mesh and without spin–orbit coupling. A layer's offset is null where it lacks a fifth or more of the bulk's anions. The outermost layer has the O on both sides of the outermost cations.", "known_errors": "These energies have no measured values to be checked against. Faces of nearly the same energy can have very different barriers, and the search can miss a lower one. Between HfO₂, Hf₀.₅Zr₀.₅O₂ and ZrO₂ on one electrode, beyond the usual shift between those films, 30% of the barriers differed by over 0.25 eV (14% of their mean), and the worst by 2.5 eV, which can reverse the change on switching. So such a difference may come from the face that was found, and not from the film or electrode.", "numerical_checks": "The relaxation took 11 DFT points, and left a largest force of 0.030 eV/Å. A single point with spin ended with moments of up to 1.23 µB, on Co, and an energy 0.423 eV a cell lower.", "doubts": ["The electrode is strained by up to 6.9%.", "In the capacitor that it's compared with, spin moves r²SCAN+rVV10's barriers by up to 0.114 eV (2.5% of its gap), and the voltage across the film from 1.178 to 1.279 V (by 9%).", "Some of these results are doubtful; see the notes after them."], "the_film's_bulk": {"lattice": "stress-free", "atoms_in_its_cell": 12, "that_cell's_r²SCAN+rVV10_edges_A": [5.245, 5.035, 5.057], "angles_deg": [90.0, 90.0, 90.0], "gaps_eV": {"r²SCAN+rVV10": 4.59, "PBEsol": 4.03, "LDA": 3.97, "RPBE": 4.14, "TASK": 5.33, "HSE06": 5.75}, "the_polar_phase's_r²SCAN+rVV10_polarisation_across_the_film_uC_per_cm2": 54.7, "its_PBEsol_optical_permittivity": 5.22}, "the_electrodes": {"crystal": "CsCl-type CoAl", "face": "CoAl(110)", "r²SCAN+rVV10_bulk_a_b_c_A": [2.817, 2.817, 2.817], "principal_strains_to_fit_the_film_percent": [-5.2, -6.9], "atomic_planes": 5, "atoms_in_its_first_plane": {"Al": 8, "Co": 8}}, "energy_to_make_it_eV": {"r²SCAN+rVV10": 4.22, "PBEsol": 3.94, "LDA": 4.3, "RPBE": 3.64, "the_methods_agree_in_sign": "yes", "PBEsol_on_a_finer_k-mesh": 3.95, "r²SCAN+rVV10_with_spin": 4.07}, "without_the_defect": {"outcome": "It stays polar, with 119% of the bulk's polarisation across its middle.", "r²SCAN+rVV10_barriers_at_the_bottom_and_top_eV": {"for_electrons": [1.27, 2.44], "for_holes": [3.37, 2.19]}, "r²SCAN+rVV10_upward_field_MV_per_cm": 6.7}, "r²SCAN+rVV10_surroundings": {"the_emptied_site": {"height_above_the_bottom_cation_plane_A": 17.45, "its_nearest_atoms_before_A": "Al 1.92; Hf 2.01; Zr 2.13; Hf 2.46; O 2.55; O 2.59; O 2.60; O 2.64", "and_after_A": "O 1.59; Hf 1.79; Zr 2.29; O 2.31; O 2.43; Hf 2.53; O 2.54; O 2.56"}, "electrons_that_the_electrode's_own_atoms_gain_at_the_bottom_and_top_by_Bader": [0.17, 0.83], "cation_planes_from_the_bottom": {"height_A": [0.0, 2.51, 5.04, 7.56, 10.08, 12.58, 15.06, 17.48], "cations'_offset_above_their_layer's_anions_A": [null, 0.32, 0.33, 0.33, 0.34, 0.34, 0.34, null], "that_offset_in_the_bulk_A": [0.29, 0.29, 0.29, 0.29, 0.29, 0.29, 0.29, 0.29], "states_at_the_Fermi_level_per_eV_and_cation": [0.033, 0.0023, 0.00011, 1.1e-05, 4.2e-05, 0.00061, 0.0058, 0.087], "cations'_mean_Bader_charge_e": [2.54, 2.67, 2.67, 2.67, 2.67, 2.67, 2.66, 2.32], "that_offset_without_the_defect_A": [null, 0.33, 0.34, 0.34, 0.35, 0.35, 0.37, null], "the_defect's_shift_of_the_bands_against_the_Fermi_level_eV": [-0.03, -0.07, -0.11, -0.15, -0.2, -0.27, -0.32, -0.11]}}, "r²SCAN+rVV10_structure": {"formula": "O95Hf24Zr24Al40Co40", "cell_A": [[5.245, 0.0, 0.0], [0.005, 15.105, 0.0], [1.027, 3.31, 31.072]], "only_these_atoms_are_printed": "those within 4.5 Å of the defect", "the_emptied_site_x_y_z_A": [4.79, 10.72, 17.45], "atoms_x_y_z_A": "O 4.50 11.01 13.37; O 3.85 8.63 13.85; O 1.27 9.09 13.86; Hf 5.05 9.91 15.07; Zr 2.47 12.71 15.13; O 0.85 11.61 15.62; O 3.93 8.58 16.36; O 3.73 11.18 16.36; O 3.92 13.73 16.40; O 1.22 9.12 16.43; O 1.26 13.96 16.52; Hf 5.21 12.46 17.37; Hf 0.15 7.58 17.45; Zr 2.73 9.74 17.67; O 1.62 11.47 18.15; Al 0.76 10.71 19.74; Co 4.71 8.81 19.85; Co 2.05 12.65 19.85; Co 4.69 12.63 19.97; Co 2.09 8.88 20.03; Al 3.45 10.74 20.19"}, "notes_on_the_results": {"doubts": ["Atoms near the defect ended up to 1.2 Å from their sites, so the energy includes their moving, and it may be spread over several sites.", "At one face or both, the electrode's atoms moved by a median of up to 0.3 Å against the film, so the energy includes its sliding or rearranging."]}, "run_times": ["r²SCAN+rVV10 relaxation of the film's bulk crystal in VASP (12 atoms): 974 s on 32 vCPUs (AMD EPYC).", "r²SCAN+rVV10, PBEsol, LDA, RPBE, TASK band edges of the film's bulk crystal in VASP (12 atoms): 110 s on 32 vCPUs (AMD EPYC).", "HSE06 band edges of the film's bulk crystal in VASP (12 atoms): 2,856 s on 32 vCPUs (AMD EPYC).", "r²SCAN+rVV10 Berry phases and PBEsol optical permittivity of the film's bulk crystal in VASP (12 atoms): 1,084 s on 32 vCPUs (AMD EPYC).", "r²SCAN+rVV10 relaxation of an electrode's bulk crystal in VASP (2 atoms): 168 s on 16 vCPUs (AMD EPYC).", "r²SCAN+rVV10 relaxation and single points of a molecule in VASP (2 atoms): 313 s on 16 vCPUs (AMD EPYC).", "search for an interface's structure with the learned potential PET-MAD, 2 runs (152 atoms): 1,067 to 1,241 s each on 32 vCPUs (AMD EPYC).", "first relaxation of a capacitor with the learned potential PET-MAD, 8 runs (188 to 224 atoms): 20 to 85 s each on 8 vCPUs (AMD EPYC, Intel Xeon).", "r²SCAN+rVV10 relaxation of a capacitor in VASP, with steps from PET-MAD, 16 runs (188 to 224 atoms): 2,325 to 12,995 s each on 32 vCPUs (AMD EPYC, Intel Xeon).", "search for a defect's site with the learned potential PET-MAD, 2 runs (224 atoms): 117 to 133 s each on 32 vCPUs (AMD EPYC, Intel Xeon).", "r²SCAN+rVV10 single point of a capacitor in VASP, with Bader charges by critic2, 2 runs (223 to 224 atoms): 2,404 to 2,821 s each on 32 vCPUs (AMD EPYC).", "PBEsol, LDA, RPBE single points of a capacitor in VASP, 2 runs (223 to 224 atoms): 1,947 to 2,779 s each on 32 vCPUs (AMD EPYC).", "PBEsol single point of a capacitor in VASP, 2 runs (223 to 224 atoms): 1,585 to 3,537 s each on 32 vCPUs (AMD EPYC).", "r²SCAN+rVV10 single point of a capacitor with spin in VASP, 2 runs (223 to 224 atoms): 3,701 to 5,606 s each on 32 vCPUs (AMD EPYC).", "single points of a capacitor in VASP, with no result: 2,812 s on 32 vCPUs (AMD EPYC).", "r²SCAN+rVV10 band edges and Berry phase of a crystal that repeats the film's middle in VASP (12 atoms): 76 s on 32 vCPUs (AMD EPYC)."]}